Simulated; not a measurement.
{"formula": "RhTi4S8", "space_group": "C2/m", "property": "Bader charges", "method": {"name": "r²SCAN, with Bader's analysis of the density", "program": "our DFT code", "known_error": "In our tests on over 100 crystals, our DFT code's and VASP's mean charges of an element differed by 0.01 e in the median, and by about 0.3 e at most, in perchlorates, where our DFT code's match a calculation with all the electrons."}, "notes": ["A Bader charge is not an oxidation state: in a salt it's usually smaller, and in an alloy it also counts how the atoms share the space.", "Our own script averages the atoms' charges, and gives any maximum of the density on a bond between two like atoms of a non-metal or metalloid to those atoms.", "Electrons between the atoms, as in an electride, count as an atom's unless the density has a maximum there."], "caution": "The crystal's structure or ground state is in some doubt; see the notes after the results.", "values": {"mean_charges_e": {"Rh": 0.52, "Ti": 1.78, "S": -0.95}, "mean_basin_volumes_Å3": {"Rh": 14.4, "Ti": 8.9, "S": 22.6}}, "structure": {"cell": {"a": 11.423, "b": 6.856, "c": 8.148, "beta": 133.63}, "sites": [["Rh", "2a", 0, 0, 0], ["Ti", "4h", 0, 0.2603, 0.5], ["Ti", "4i", 0.2617, 0, 0.0053], ["S", "4i", 0.0311, 0, 0.3262], ["S", "4i", 0.4552, 0, 0.6661], ["S", "8j", 0.2077, 0.2449, 0.1685]], "relaxed_in": "r²SCAN", "starting_structure": "a guess, made by putting other elements into another crystal's structure, and relaxing or resizing it with learned potentials"}, "ground_state": {"method": "r²SCAN", "program": "our DFT code", "energy_above_hull_meV_per_atom": 0, "magnetic_order": "ferromagnetic", "kind_of_order_is_decided_in_this_method": false}, "notes_on_the_results": {"notes": ["The remaining notes are on the crystal's structure and ground state.", "The magnetic order is undecided, since the lowest states are too close to rank with confidence. DFT often gives a metal weak moments that the real one lacks, so this one's may not be real."]}, "run_times": {"this_property": ["Our DFT code, r²SCAN single point with Bader charges (13 atoms, 360 k-points, spin-polarised): 48 s on 16 vCPUs (AMD EPYC)."]}}